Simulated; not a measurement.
{"material": "amorphous Si₆₈La₂₁Al₁₁ oxynitride with 33% N", "family": "silicate, aluminate and oxynitride glasses", "design": {"Al": 11, "Mg": 0, "Sr": 0, "La": 21, "Y": 0, "Sc": 0, "Ta": 0, "Ti": 0, "nitrogen": 33}, "nominal_atomic_percent": {"Si": 26.36, "La": 8.14, "Al": 4.26, "O": 41.02, "N": 20.21}, "method": "One small cell of this glass, which a learned potential quenched from the melt. r²SCAN in the DFT code relaxed the atoms without spin, in a cell whose volume the potential had set, and HSE06 was run on the result. A gap lies between a cell's highest filled and lowest empty levels at Γ, so tail and defect states count. The formation energy is from the elements' crystals and O₂ and N₂ molecules, with no correction. The quench is many orders of magnitude faster than any real melt's, and the glass has no hydrogen or pores, so a deposited film may be denser or lighter. This composition may crystallise, unmix or lose nitrogen when it is really melted.", "check_against_measurements": "None of these values has been checked against measurements.", "atoms_in_the_cell": {"Al": 3, "La": 7, "N": 16, "O": 33, "Si": 21}, "shows_crystalline_order": false, "formation_energy_ev_per_atom": -2.454, "r2scan_gap_ev": 3.262, "hse06_gap_ev": 4.51, "relaxation": {"converged": true, "steps": 7, "energy_change_ev": -0.135, "largest_force_left_ev_per_angstrom": 0.034}, "structure_from_the_learned_potential": {"cubic_cell_side_angstrom": 10.261, "positions_angstrom": {"Al": [[9.98, 2.573, 9.005], [8.307, 9.261, 1.476], [7.654, 5.972, 1.876]], "La": [[2.164, 1.548, 1.243], [0.574, 5.574, 1.06], [7.031, 4.602, 7.544], [5.384, 9.041, 9.956], [8.787, 7.377, 5.447], [2.621, 2.395, 7.238], [0.971, 9.496, 8.706]], "N": [[9.727, 0.835, 4.917], [6.198, 7.63, 4.431], [7.032, 1.39, 4.127], [6.172, 0.074, 8.218], [1.451, 9.213, 3.979], [3.251, 7.159, 5.083], [5.919, 6.683, 1.835], [6.968, 4.457, 2.816], [6.825, 1.862, 1.202], [8.423, 4.79, 5.515], [8.575, 1.346, 9.225], [1.283, 1.63, 9.012], [4.932, 4.082, 0.85], [7.577, 2.058, 6.712], [0.578, 5.938, 5.967], [6.551, 9.438, 2.152]], "O": [[1.459, 2.044, 3.385], [2.919, 6.013, 10.16], [0.052, 7.314, 9.6], [4.085, 8.504, 2.912], [1.726, 7.313, 2.533], [5.279, 5.597, 5.915], [2.174, 3.882, 0.829], [4.85, 1.291, 3.115], [4.981, 0.498, 5.775], [8.15, 6.726, 7.982], [5.23, 8.309, 6.722], [0.018, 8.88, 6.395], [9.003, 0.595, 1.571], [1.248, 9.592, 1.15], [5.062, 6.902, 8.984], [9.476, 8.343, 2.42], [0.572, 3.191, 5.65], [9.059, 5.818, 3.028], [7.996, 8.463, 10.163], [9.731, 3.99, 7.855], [2.931, 4.612, 5.76], [4.366, 1.39, 0.221], [9.526, 3.09, 0.494], [4.864, 3.009, 5.291], [2.694, 6.534, 7.596], [7.488, 9.713, 5.927], [3.629, 3.845, 8.749], [9.332, 3.201, 3.499], [6.276, 2.719, 9.015], [1.873, 0.367, 6.368], [8.409, 5.901, 0.29], [4.309, 4.884, 3.435], [3.068, 8.551, 9.236]], "Si": [[4.99, 7.242, 5.502], [5.975, 9.765, 6.661], [0.176, 2.299, 4.288], [7.196, 1.437, 8.24], [2.734, 8.038, 3.72], [5.409, 1.593, 4.646], [5.533, 2.523, 0.264], [6.427, 0.876, 2.572], [3.467, 6.99, 8.926], [5.468, 5.006, 2.25], [8.696, 7.133, 9.46], [8.066, 1.004, 5.472], [8.345, 4.465, 3.81], [8.475, 1.798, 0.625], [9.992, 4.498, 6.264], [0.747, 9.969, 5.402], [2.23, 6.117, 6.102], [5.713, 8.045, 2.89], [3.464, 4.428, 10.229], [0.786, 8.762, 2.438], [4.37, 4.535, 5.006]]}}, "structure_relaxed_by_dft": {"cubic_cell_side_angstrom": 10.261, "positions_angstrom": {"Al": [[9.998, 2.569, 9.0], [8.309, 9.275, 1.481], [7.665, 5.938, 1.865]], "La": [[2.186, 1.513, 1.279], [0.576, 5.528, 1.041], [7.031, 4.593, 7.534], [5.448, 8.958, 9.932], [8.786, 7.4, 5.428], [2.643, 2.344, 7.268], [0.994, 9.494, 8.677]], "N": [[9.733, 0.834, 4.949], [6.186, 7.65, 4.395], [7.041, 1.383, 4.122], [6.163, 0.095, 8.212], [1.446, 9.215, 3.986], [3.248, 7.176, 5.081], [5.939, 6.696, 1.798], [6.943, 4.486, 2.853], [6.838, 1.916, 1.212], [8.433, 4.81, 5.519], [8.564, 1.383, 9.225], [1.297, 1.6, 8.991], [4.927, 4.1, 0.846], [7.557, 2.07, 6.708], [0.581, 5.939, 5.973], [6.536, 9.463, 2.128]], "O": [[1.456, 2.044, 3.418], [2.907, 6.005, 10.168], [0.06, 7.255, 9.609], [4.059, 8.486, 2.872], [1.695, 7.314, 2.531], [5.285, 5.625, 5.9], [2.176, 3.862, 0.838], [4.853, 1.322, 3.117], [4.981, 0.519, 5.755], [8.139, 6.743, 7.989], [5.228, 8.318, 6.728], [0.003, 8.869, 6.392], [9.015, 0.601, 1.562], [1.2, 9.586, 1.148], [5.079, 6.814, 8.98], [9.438, 8.361, 2.485], [0.546, 3.18, 5.68], [9.076, 5.767, 2.997], [8.022, 8.441, 10.178], [9.729, 4.01, 7.873], [2.925, 4.618, 5.739], [4.373, 1.412, 0.235], [9.578, 3.081, 0.504], [4.904, 3.06, 5.259], [2.704, 6.514, 7.596], [7.483, 9.723, 5.929], [3.599, 3.846, 8.755], [9.31, 3.181, 3.522], [6.258, 2.734, 9.007], [1.872, 0.31, 6.403], [8.406, 5.86, 0.275], [4.293, 4.939, 3.422], [3.114, 8.519, 9.245]], "Si": [[4.998, 7.273, 5.483], [5.969, 9.78, 6.658], [0.172, 2.297, 4.308], [7.185, 1.458, 8.245], [2.719, 8.033, 3.706], [5.43, 1.624, 4.645], [5.534, 2.543, 0.266], [6.42, 0.902, 2.564], [3.488, 6.96, 8.931], [5.458, 5.018, 2.244], [8.709, 7.104, 9.469], [8.066, 1.004, 5.472], [8.338, 4.457, 3.822], [8.486, 1.815, 0.63], [9.996, 4.505, 6.284], [0.743, 9.964, 5.418], [2.23, 6.121, 6.103], [5.699, 8.061, 2.856], [3.448, 4.428, 10.232], [0.755, 8.759, 2.446], [4.363, 4.571, 4.991]]}}, "run_times": ["a learned potential's quench at 7 K/ps in LAMMPS, 4 melts to a run, 4 runs (397 to 400 atoms): 4,510 to 5,756 s each on 4 vCPUs (AMD EPYC).", "a learned potential's quench of 6 small cells in LAMMPS (80 atoms): 226 s on 4 vCPUs (AMD EPYC).", "r²SCAN relaxation, 6 runs (80 atoms): 35 to 79 s each on 16 vCPUs (AMD EPYC, Intel Xeon).", "r²SCAN single point, 6 runs (80 atoms): 6 to 13 s each on 16 vCPUs (AMD EPYC, Intel Xeon).", "HSE06 single point, 6 runs (80 atoms): 18 to 56 s each on 16 vCPUs (AMD EPYC, Intel Xeon)."]}